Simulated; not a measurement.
{"property": "cleavage", "host": "BeSe", "host_structure": "zinc-blende", "plane": "(1 1 0)", "series": ["The cleavage of zinc-blende BeSe", "The cleavage of zinc-blende crystals on (1 1 0)"], "definition": "The work of separation is the energy to part the crystal at a cut, per unit area, and so is the sum of the two new faces' energies. The rigid one moves the two sides apart with no atom relaxed, and the traction is its slope with the opening. The cut is the one with the lowest relaxed work that was found in the plane's own cell, and the lowest work also counts any wider cell that was searched. Griffith's toughness is the stress intensity at which a sharp mode-I crack on this plane releases the lowest work, by anisotropic elasticity in plane strain. It is given as a range over the directions of the crack's front. It leaves out lattice trapping and plastic flow, so a ductile metal's real toughness is far higher. The z axis is the plane's normal, so a slab's upper face is (1 1 0).", "method": "r²SCAN in VASP 6.6.1 (a patched build), on 20 atoms that are 18.3 Å thick, in a cell of 3.65 × 5.17 Å, with about 12.5 Å of vacuum once they're apart. The learned potential PET-MAD ranked 2 cuts of the plane's own cell, and searched the lowest for other forms, in 34 relaxations from shakes and bursts of heat. It searched 3 doubled cells and the 2×2 one likewise, for reconstructions and stepped cuts, in 1349 more. r²SCAN then relaxed the starts that are listed, and every value and structure here is DFT's. No atom was added or removed, and a reconstruction of a longer period would be missed. Proposed forms in which a layer peels off were left out, since in a metastable crystal they begin another phase. So were clean faces on which the search's heat or hard shakes had put an atom on another element's site, or sunk one metal below another, which takes diffusion. The slab's middle, with 4 of its atoms, was held as in the crystal. The rest was relaxed on 32 k-points, and the energy is on 72 k-points, with Gaussian smearing of 0.1 eV and, where its faces differ, a dipole correction. A relaxation had that only if the slab has a gap and its two vacuum levels differ by over 1 eV. The closed cell has the same points in the plane, and its cut was opened by lengthening its third vector, with fewer points along that as it opens. All values are from plane waves to 600 eV and the PAW datasets Be and Se_GW. Stresses were corrected for the basis's Pulay stress. Moments, parallel on each face, were tried on the atoms that lose bonds, in the rigid cut and in any low slab with a gap under 0.6 eV. A magnetic state is given if it's over 4 meV lower, so where moments are just setting in, a traction can be too high by a few per cent of the peak. PBEsol and r²SCAN+rVV10 repeated the key energies, and the traction at r²SCAN's peak, as single points on its structures, strained to their own lattices, but for r²SCAN+rVV10, which is on r²SCAN's. HSE06 repeated the relaxed work on the unstrained structures and 12 k-points, with r²SCAN's change to the finer mesh added. The other functionals had the starting moments of r²SCAN's magnetic states, and tried no others. Bader's charges are from critic2. Neighbours are listed out to 2.73 Å, or to 1.22 times the nearest one's distance if that is more, and gaps are those on the k-mesh. There is no spin–orbit coupling, zero-point motion or temperature.", "known_errors": "On the cases calculated so far, the main method missed its check against published measurements, most of them taken from abstracts or at second hand: Griffith's toughness was off by 31% (0.18 MPa√m) at the median of 37 measured planes of brittle crystals, and too low in 25, and the order was right in 92% of the pairs whose measurements differ by over 30%. The plane of lowest toughness was one that is seen to cleave most readily in 36 of 47 crystals. In a sample of planes, a finer k-mesh or a thicker slab moved the work by under 1%, but by 3% where a face reconstructs deeply. Single points in a second code, our DFT code, on the same structures gave most works within 2%, and all within about 4%. With dispersion a slab still attracts its images: twice the vacuum raised such functionals' works by up to 0.013 J/m², which is 3% of a layered crystal's. A harder search of the wider cells was then added wherever a wider form competes, except in metallic elements, but such a plane may have a still lower one. The traction is that of the cut of the lowest rigid work, and on the learned potential another cut's peak is over 10% lower in 4% of planes.", "rigid_work_of_separation_J_per_m2": {"r2SCAN": 2.12, "PBEsol": 2.19, "r2SCAN+rVV10": 2.4}, "relaxed_work_of_separation_J_per_m2": {"r2SCAN": 1.123, "PBEsol": 1.252, "r2SCAN+rVV10": 1.417, "HSE06": 1.079}, "agreement_on_the_lowest_work": "The methods span 0.338 J/m², or 28% of their mean size.", "peak_traction_GPa": {"r2SCAN": 15.5, "PBEsol": 16.2, "r2SCAN+rVV10": 16.1}, "agreement_on_the_traction": "The methods span 0.7 GPa, or 4% of their mean size.", "opening_at_the_peak_r2SCAN_ang": 0.54, "Griffith_toughness_r2SCAN_MPa_sqrt_m": [0.389, 0.415], "stiffness_along_the_normal_r2SCAN_GPa": 164, "cut": {"bonds_broken_in_the_cell": "2 Be–Se of 2.24 Å", "outermost_atoms": "1 Be + 1 Se on both faces", "gap_between_its_atomic_planes_ang": 1.83, "bonds_broken_per_nm2": 10.6, "rigid_work_per_broken_bond_r2SCAN_eV": 1.25}, "perfect_crystal_r2SCAN": {"space_group": "F-43m (216)", "conventional_cell_to_which_the_indices_refer": {"a_ang": 5.167}, "gap_eV": 3.13, "atoms": [{"element": "Be", "neighbours_ang": "4 Se at 2.238", "bader_charge_e": 1.61}, {"element": "Se", "neighbours_ang": "4 Be at 2.238", "bader_charge_e": -1.61}]}, "rigid_opening_r2SCAN": {"columns": ["opening_ang", "energy_J_per_m2", "traction_GPa", "gap_eV"], "rows": ["0 | 0.0 | 0.0 | 3.13", "0.15 | 0.07 | 8.6 | 3.11", "0.3 | 0.239 | 13.3 | 3.09", "0.45 | 0.456 | 15.2 | 3.07", "0.54 | 0.595 | 15.5 | 3.05", "0.6 | 0.688 | 15.4 | 3.04", "0.8 | 0.985 | 14.0 | 3.01", "1.05 | 1.301 | 11.1 | 2.99", "1.4 | 1.618 | 7.14 | 2.99", "1.9 | 1.876 | 3.52 | 3.02", "2.6 | 2.034 | 1.27 | 2.98", "3.6 | 2.102 | 0.3 | 2.93", "apart | 2.122 | – | 3.02"]}, "starts_on_the_coarser_mesh_r2SCAN": [{"start": "the rigid cut", "work_J_per_m2": 1.12, "ended": "as the one given"}, {"start": "a shake of the best", "work_J_per_m2": 1.12}], "relaxed_slab_r2SCAN": {"slab_gap_eV": 2.86, "ionisation_energy_of_the_highest_filled_level_which_may_be_a_surface_state_eV": 6.22, "outermost_atoms_of_either_face": [{"element": "Se", "depth_ang": 0.0, "moved_outwards_ang": 0.12, "moved_sideways_ang": 0.06, "neighbours_ang": "2 Be at 2.155, 1 Be at 2.233", "bader_charge_e": -1.58}, {"element": "Be", "depth_ang": 0.54, "moved_outwards_ang": -0.43, "moved_sideways_ang": 0.35, "neighbours_ang": "2 Se at 2.155, 1 Se at 2.165", "bader_charge_e": 1.62}, {"element": "Be", "depth_ang": 1.87, "moved_outwards_ang": 0.07, "moved_sideways_ang": 0.01, "neighbours_ang": "3 Se at 2.238, 1 Se at 2.272", "bader_charge_e": 1.61}, {"element": "Se", "depth_ang": 1.94, "moved_outwards_ang": 0.0, "moved_sideways_ang": 0.01, "neighbours_ang": "1 Be at 2.165, 2 Be at 2.241, 1 Be at 2.255", "bader_charge_e": -1.64}], "structure": {"cell_ang": [[3.654, 0.0, 0.0], [0.0, 5.167, 0.0], [0.0, 0.0, 28.9]], "atoms_ang": ["Be 3.654 5.514 6.675", "Se 1.827 1.353 6.134", "Be 5.481 7.737 8.007", "Se 3.654 3.865 8.078", "Be 7.308 10.333 9.920", "Se 5.481 6.466 9.891", "Be 9.135 12.915 11.726", "Se 7.308 9.040 11.735", "Be 10.962 15.502 13.558", "Se 9.135 11.626 13.558", "Be 12.788 18.086 15.385", "Se 10.962 14.210 15.385", "Be 14.615 20.666 17.217", "Se 12.788 16.791 17.208", "Be 16.442 23.251 19.022", "Se 14.615 19.384 19.051", "Be 18.269 25.822 20.935", "Se 16.442 21.951 20.864", "Be 20.096 28.767 22.267", "Se 18.269 24.606 22.808"]}}, "run_times": ["r²SCAN relaxation of the crystal, in VASP (2 atoms): 101 s on 16 vCPUs (AMD EPYC).", "a search of cuts and their faces on the learned potential PET-MAD (20 atoms): 92 s on 16 vCPUs (AMD EPYC).", "r²SCAN relaxation of a slab, in VASP (20 atoms): 393 s on 16 vCPUs (AMD EPYC).", "r²SCAN relaxation of a slab, from a shake, in VASP (20 atoms): 701 s on 16 vCPUs (AMD EPYC).", "r²SCAN single point of the closed cell, in VASP, 2 runs (20 atoms): 34 to 266 s each on 16 vCPUs (AMD EPYC, Intel Xeon).", "r²SCAN single point of a slab, in VASP, 3 runs (20 atoms): 84 to 517 s each on 16 vCPUs (AMD EPYC, Intel Xeon).", "r²SCAN single point of a partly opened cut, in VASP, 11 runs (20 atoms): 108 to 274 s each on 16 vCPUs (AMD EPYC, Intel Xeon).", "PBEsol relaxation of the crystal, in VASP (2 atoms): 18 s on 16 vCPUs (Intel Xeon).", "PBEsol single point of the closed cell, in VASP (20 atoms): 51 s on 16 vCPUs (Intel Xeon).", "PBEsol single point of a slab, in VASP, 2 runs (20 atoms): 87 to 134 s each on 16 vCPUs (AMD EPYC).", "PBEsol single point of a partly opened cut, in VASP (20 atoms): 80 s on 16 vCPUs (AMD EPYC).", "r²SCAN+rVV10 single point of the closed cell, in VASP (20 atoms): 238 s on 16 vCPUs (Intel Xeon).", "r²SCAN+rVV10 single point of a slab, in VASP, 2 runs (20 atoms): 195 to 224 s each on 16 vCPUs (AMD EPYC).", "r²SCAN+rVV10 single point of a partly opened cut, in VASP (20 atoms): 180 s on 16 vCPUs (AMD EPYC).", "HSE06 single point of the closed cell, in VASP (20 atoms): 192 s on 32 vCPUs (AMD EPYC).", "HSE06 single point of a slab, in VASP (20 atoms): 400 s on 32 vCPUs (AMD EPYC).", "a search of faces in a wider cell on the learned potential PET-MAD, 4 runs (40 to 80 atoms): 686 to 3,233 s each on 16 vCPUs (AMD EPYC).", "r²SCAN phonons and stiffness of the unstrained crystal, in VASP (32 atoms): 824 s on 32 vCPUs (Intel Xeon)."]}